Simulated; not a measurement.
{"material": "Fm-3m HfB₁₂(100) on Pna2₁ ZnSiN₂(010)", "family": "metals on semiconductors and insulators", "design": {"substrate": "ZnSiN2", "film": "HfB12", "fit": 1}, "method": "One abrupt interface between two stoichiometric slabs in vacuum, at 0 K, with the film strained to the substrate. Indices are on the axes of each space group's standard setting. Each crystal was relaxed beforehand in r²SCAN+rVV10 in VASP. The learned potential PET-MAD ranked its faces and endings, and with D3 chose the arrangement, and but for magnetic metals and some other magnets set the film's thinning and inner displacements and each slab's far face, which DFT holds as they are. r²SCAN+rVV10 in our DFT code (PAW, 480 eV, dipole correction) relaxed up to 6 Å on each side of the interface, and the same atoms of each slab alone, for up to three pairs of endings. The values are those of the pair with the highest work of separation less the cost of its two cuts, which is the potential's less what the bare slabs gain in DFT. Band edges are those of the unstrained bulk crystals in HSE06, plus any spin–orbit shift from r²SCAN in VASP, lined up by the atoms' potentials in each slab's middle, and followed to the interface along any field there.", "check_against_measurements": {"summary": "The barriers were compared with published measurements on 249 pairs, whatever face was measured and with a pair's two barriers related by its measured gap, and were 0.45 eV off for electrons and 0.53 for holes (root mean square), with the largest misses on wide gaps. Their differences between two substrates under one metal beat predicting none, though for electrons only narrowly without the gaps of over 5 eV, but those between two metals on one substrate didn't: they were 0.44 eV off against 0.38, though 70% of those measured at 0.2 eV or more had the right sign. The works were compared with those of 62 pairs, mostly from liquid drops on ceramics or glass and then raised by 28% (the median by which the solid metals' calculated surface energies exceed their liquids' measured surface tensions), and were 0.76 J/m² too high on average, most of all on nitrides, SiC and diamond, and their differences were worse than predicting none (1.04 against 0.54 J/m²). The dipole is unchecked. Where two metals' barriers were calculated to differ by 0.65 eV or more, the measured difference was typically a third of that, so a ranking of metals is the calculation's, and may not hold in real contacts. The 25 electron barriers that were calculated at 0.6 eV or less, with 1.5 eV or more for holes, were 0.5 eV too low on average. About a fifth of the library was added after this comparison: most of its magnets, ordered alloys and semimetals, every crystal of over 24 atoms, and those with Pr, Nd or a noble gas. Eleven electron barriers with those metals, seven of them Cr's, were then 0.77 eV off, or 0.43 without Cr on BN, which was 2.2 eV too low. Three more were stopped unfinished.", "properties": {"electron barrier": {"bar": "missed, with an error in a change of substrate of 0.63 eV, against a bar of 0.40 and 1.31 for predicting no change", "least_change_taken_as_resolved": "0.65 eV"}, "hole barrier": {"bar": "missed, with an error in a change of substrate of 0.80 eV, against a bar of 0.40 and 1.71 for predicting no change", "least_change_taken_as_resolved": "0.8 eV"}}, "failed": {"a barrier's change between two metals on one substrate": "an error of 0.44 eV, against a bar of 0.40 and 0.38 for predicting no change", "work of separation": "an error in a change of 1.04 J/m², against a bar of 0.45 and 0.54 for predicting no change"}}, "known_limit": "Against measurements of liquid metals on crystals with a gap, this method's works of separation did worse than predicting no change. They are those of ideal, clean faces, and can be many times the measured ones, above all on diamond, SiC and nitrides.", "warnings": ["Nothing tests how far the two crystals would react in time, or whether this interface could be grown. Other faces, endings or oxygen contents can give very different values."], "substrate": {"formula": "ZnSiN2", "space_group": "Pna2_1", "lattice_lengths_A": [5.229, 6.244, 5.019], "face": "(010)", "cells_in_the_ending": 1, "outer_planes_before_relaxing": "ZnSiN, N at 0.3 Å, ZnSiN at 1.7 Å, N at 1.9 Å", "on_the_relaxed_bare_face": "each element's outermost atom lies at a depth of 0.0 Å for N, 0.3 Å for Zn and 0.5 Å for Si", "hse06_gap_eV": 4.88, "r2scan_rvv10_gap_without_spin_orbit_coupling_eV": 3.86, "spin_orbit_coupling_included": true, "bare_ionisation_energy_eV": 7.28, "bare_electron_affinity_eV": 2.4}, "film": {"formula": "HfB12", "space_group": "Fm-3m", "lattice_lengths_A": [7.364, 7.364, 7.364], "face": "(100)", "cells_in_the_ending": 1, "outer_planes_before_relaxing": "B₄, B₄ at 1.2 Å, HfB₄ at 2.4 Å", "on_the_relaxed_bare_face": "each element's outermost atom lies at a depth of 0.0 Å for B and 2.6 Å for Hf", "note": "The lattice lengths are the unstrained crystal's, and the bare levels the strained film's.", "bare_work_function_eV": 4.65}, "fit": "1 cell of HfB₁₂(100) on 1 of ZnSiN₂(010), with [01-1] along [001], in 26.2 Å² and 87 atoms; the film is strained by +0.4% and −3.6% in the plane and +1.1% along its normal", "values": {"electron_barrier_eV": 1.95, "hole_barrier_eV": 2.93, "work_of_separation_J_per_m2": 3.63, "shortest_distance_across_A": 1.47, "interface_dipole_eV": 0.29}, "standard_errors": {"work_of_separation_J_per_m2": 0.01, "electron_barrier_eV": 0.1, "hole_barrier_eV": 0.1, "interface_dipole_eV": 0.08}, "definitions": {"electron_barrier_eV": "The substrate's conduction edge less the Fermi level.", "hole_barrier_eV": "The Fermi level less the substrate's valence edge.", "work_of_separation_J_per_m2": "The energy to part the interface into two relaxed slabs, with the film still strained.", "shortest_distance_across_A": "The shortest distance between an atom of the substrate and one of the film.", "interface_dipole_eV": "How far joining raises the film's levels against the substrate's, from where a common vacuum level puts them.", "standard_errors": "Rough allowances for tied endings, a field in a slab, charge in r²SCAN's bands or a semimetal's gap on the k-mesh. They aren't statistical, and leave out the method's own error."}, "search": ["the learned potential PET-MAD, with D3's dispersion, relaxed 32 placings of 4 pairs of endings, and has a work of separation of 3.75 J/m² for this one", "ZnSiN₂ ends, before relaxing and in one cell of its face, in ZnSiN, N at 0.3 Å, ZnSiN at 1.7 Å, N at 1.9 Å", "HfB₁₂ ends, before relaxing and in one cell of its face, in B₄, B₄ at 1.2 Å, HfB₄ at 2.4 Å"], "other_endings": ["in the same DFT with ZnSiN₂ ending in another arrangement of the same planes, which ranks 0.06 J/m² behind: electron barrier 2.15 eV, hole barrier 2.73 eV, dipole +0.13 eV and work of separation 3.65 J/m², with a bare ionisation energy of 7.24 eV for ZnSiN₂ and B–N nearest across (its joined cell's furthest atom, of B, moved 0.58 Å)", "in the same DFT with ZnSiN₂ ending in another arrangement of the same planes and HfB₁₂ ending in HfB₄, B₄ at 1.3 Å, B₄ at 2.4 Å, which ranks 1.11 J/m² behind: electron barrier 1.53 eV, hole barrier 3.35 eV, dipole +0.42 eV and work of separation 2.61 J/m², with a bare ionisation energy of 7.24 eV for ZnSiN₂, a bare work function of 4.31 eV for HfB₁₂ and B–N nearest across (its joined cell's furthest atom, of B, moved 0.55 Å)", "another pair of endings ties with the first, in this ranking or in the potential's alone, so its values could have come first"], "bonding": "shortest distance across 1.47 Å (B–N, the film's atom first); contacts within 1.17 times their covalent radii and 0.7 Å of both atoms' shortest: B–N 7.6 per nm² at 1.47–1.56 Å, B–Si 3.8 per nm² at 2.00 Å, B–Zn 3.8 per nm² at 2.19 Å", "structure": {"cell_A": [[5.019, 0.0, 0.0], [0.0, 5.229, 0.0], [0.0, 0.0, 43.2]], "symbols": "N Si Zn N N Zn Si N N Si Zn N N Zn Si N N Si Zn N N Zn Si N N Si Zn N N Zn Si N N Si Zn N N Zn Si N N Si Zn N N Zn Si N Hf B B B B B B B B B B B B Hf B B B B B B B B B B B B Hf B B B B B B B B B B B B", "substrate_atoms": 48, "positions_from_the_learned_potential_A": [[3.02, 2.12, 7.13], [2.42, 0.68, 7.64], [4.9, 2.08, 7.43], [0.8, 0.33, 7.53], [3.3, 4.92, 8.72], [2.5, 3.09, 8.82], [0.02, 4.84, 8.89], [0.48, 3.18, 9.06], [0.47, 0.56, 10.3], [5.01, 2.24, 10.46], [2.51, 0.45, 10.5], [3.27, 2.33, 10.61], [0.77, 2.91, 11.86], [5.02, 4.79, 12.02], [2.5, 2.99, 12.01], [2.99, 4.67, 12.18], [2.99, 2.05, 13.41], [2.51, 0.38, 13.58], [0.0, 2.18, 13.58], [0.77, 0.29, 13.74], [3.28, 4.94, 14.97], [2.51, 3.05, 15.13], [5.02, 4.85, 15.14], [0.48, 3.18, 15.31], [0.48, 0.56, 16.53], [5.02, 2.23, 16.7], [2.51, 0.44, 16.7], [3.28, 2.32, 16.86], [0.77, 2.91, 18.1], [0.0, 4.79, 18.26], [2.51, 2.99, 18.26], [2.99, 4.67, 18.43], [2.99, 2.05, 19.66], [2.51, 0.38, 19.81], [0.0, 2.18, 19.82], [0.77, 0.29, 19.99], [3.28, 4.93, 21.2], [2.5, 3.06, 21.36], [5.01, 4.85, 21.38], [0.48, 3.18, 21.57], [0.47, 0.57, 22.78], [4.99, 2.22, 22.93], [2.5, 0.45, 22.9], [3.25, 2.31, 23.08], [0.72, 2.88, 24.39], [0.01, 4.87, 24.54], [2.55, 2.96, 24.52], [2.96, 4.66, 24.54], [3.89, 1.56, 35.53], [1.42, 0.89, 35.76], [1.52, 2.56, 36.06], [4.6, 3.86, 35.93], [2.91, 3.74, 36.07], [2.22, 3.2, 34.58], [0.43, 5.0, 34.9], [0.51, 3.17, 34.69], [2.3, 4.96, 34.87], [3.02, 2.32, 33.4], [4.76, 0.53, 33.53], [4.77, 2.32, 33.43], [3.02, 0.53, 33.53], [1.39, 4.0, 32.14], [3.92, 3.19, 32.18], [3.9, 4.89, 32.23], [2.2, 1.35, 32.2], [0.56, 1.36, 32.21], [4.76, 0.51, 30.93], [3.04, 2.28, 30.93], [3.04, 0.51, 30.93], [4.76, 2.28, 30.93], [0.53, 4.89, 29.7], [2.25, 3.13, 29.72], [2.26, 4.89, 29.73], [0.53, 3.12, 29.74], [3.9, 1.39, 28.71], [1.43, 0.55, 28.45], [1.34, 2.25, 28.45], [4.73, 3.94, 28.43], [3.09, 4.05, 28.45], [2.39, 2.96, 27.25], [0.39, 5.05, 27.22], [0.73, 3.34, 27.04], [2.07, 4.69, 27.06], [3.29, 1.96, 26.11], [4.58, 0.93, 26.24], [0.09, 2.45, 25.73], [2.89, 0.19, 25.78]], "relaxed_positions_A": [[3.02, 2.12, 7.13], [2.42, 0.68, 7.64], [4.9, 2.08, 7.43], [0.8, 0.33, 7.53], [3.3, 4.92, 8.72], [2.5, 3.09, 8.82], [0.02, 4.84, 8.89], [0.48, 3.18, 9.06], [0.47, 0.56, 10.3], [5.01, 2.24, 10.46], [2.51, 0.45, 10.5], [3.27, 2.33, 10.61], [0.77, 2.91, 11.86], [5.02, 4.79, 12.02], [2.5, 2.99, 12.01], [2.99, 4.67, 12.18], [2.99, 2.05, 13.41], [2.51, 0.38, 13.58], [0.0, 2.18, 13.58], [0.77, 0.29, 13.74], [3.28, 4.94, 14.97], [2.51, 3.05, 15.13], [5.02, 4.85, 15.14], [0.48, 3.18, 15.31], [0.48, 0.56, 16.53], [5.02, 2.23, 16.7], [2.51, 0.44, 16.7], [3.28, 2.32, 16.86], [0.77, 2.91, 18.1], [0.0, 4.79, 18.26], [2.51, 2.99, 18.26], [2.99, 4.67, 18.43], [2.99, 2.06, 19.65], [2.51, 0.39, 19.81], [0.01, 2.19, 19.83], [0.77, 0.3, 19.98], [3.29, 4.95, 21.21], [2.51, 3.07, 21.37], [5.02, 4.86, 21.38], [0.49, 3.2, 21.57], [0.49, 0.59, 22.77], [5.0, 2.24, 22.93], [2.52, 0.46, 22.92], [3.27, 2.34, 23.08], [0.73, 2.9, 24.4], [0.05, 4.89, 24.53], [2.57, 2.98, 24.55], [2.96, 4.69, 24.58], [3.86, 1.49, 35.59], [1.38, 0.83, 35.81], [1.49, 2.5, 36.11], [4.57, 3.8, 35.98], [2.88, 3.67, 36.13], [2.19, 3.14, 34.63], [0.4, 4.94, 34.96], [0.47, 3.11, 34.75], [2.27, 4.9, 34.93], [2.99, 2.26, 33.45], [4.73, 0.47, 33.59], [4.73, 2.26, 33.49], [2.98, 0.46, 33.58], [1.36, 3.94, 32.2], [3.88, 3.13, 32.24], [3.87, 4.83, 32.28], [2.17, 1.28, 32.26], [0.53, 1.3, 32.26], [4.73, 0.45, 30.99], [3.0, 2.21, 30.99], [3.0, 0.44, 30.99], [4.73, 2.22, 30.99], [0.5, 4.83, 29.77], [2.21, 3.07, 29.79], [2.24, 4.84, 29.77], [0.48, 3.05, 29.78], [3.87, 1.31, 28.72], [1.38, 0.49, 28.51], [1.31, 2.2, 28.51], [4.71, 3.89, 28.49], [3.07, 3.97, 28.5], [2.37, 2.91, 27.3], [0.36, 4.98, 27.25], [0.71, 3.27, 27.07], [2.06, 4.64, 27.13], [3.27, 1.94, 26.11], [4.6, 0.9, 26.27], [0.07, 2.44, 25.73], [2.83, 0.2, 25.85]], "largest_force_eV_per_A": 0.065}, "run_times": ["structure search with the learned potential PET-MAD and D3 (87 atoms): 368 s on 16 vCPUs (AMD EPYC).", "r²SCAN+rVV10 potentials and edges of a bulk crystal in our DFT code (16 atoms): 5 s on 16 vCPUs (AMD EPYC).", "HSE06 band edges of a bulk crystal in our DFT code (16 atoms): 12 s on 16 vCPUs (Intel Xeon).", "r²SCAN+rVV10 relaxation of a slab in our DFT code, 7 runs (39 to 87 atoms): 32 to 406 s each on 16 vCPUs (AMD EPYC).", "r²SCAN+rVV10 single point of a slab in our DFT code, 7 runs (39 to 87 atoms): 20 to 125 s each on 16 vCPUs (AMD EPYC)."]}